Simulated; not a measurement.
{"material": "Pm-3m NdHg(110) on P4₂/mnm MgF₂(110)", "family": "metals on semiconductors and insulators", "design": {"substrate": "MgF2", "film": "NdHg", "fit": 1}, "method": "One abrupt interface between two stoichiometric slabs in vacuum, at 0 K, with the film strained to the substrate. Indices are on the axes of each space group's standard setting. Each crystal was relaxed beforehand in r²SCAN+rVV10 in VASP. The learned potential PET-MAD ranked its faces and endings, and with D3 chose the arrangement, and but for magnetic metals and some other magnets set the film's thinning and inner displacements and each slab's far face, which DFT holds as they are. r²SCAN+rVV10 in our DFT code (PAW, 480 eV, dipole correction) relaxed up to 6 Å on each side of the interface, and the same atoms of each slab alone, for up to three pairs of endings. The values are those of the pair with the highest work of separation less the cost of its two cuts, which is the potential's less what the bare slabs gain in DFT. Band edges are those of the unstrained bulk crystals in HSE06, plus any spin–orbit shift from r²SCAN in VASP, lined up by the atoms' potentials in each slab's middle, and followed to the interface along any field there.", "check_against_measurements": {"summary": "The barriers were compared with published measurements on 249 pairs, whatever face was measured and with a pair's two barriers related by its measured gap, and were 0.45 eV off for electrons and 0.53 for holes (root mean square), with the largest misses on wide gaps. Their differences between two substrates under one metal beat predicting none, though for electrons only narrowly without the gaps of over 5 eV, but those between two metals on one substrate didn't: they were 0.44 eV off against 0.38, though 70% of those measured at 0.2 eV or more had the right sign. The works were compared with those of 62 pairs, mostly from liquid drops on ceramics or glass and then raised by 28% (the median by which the solid metals' calculated surface energies exceed their liquids' measured surface tensions), and were 0.76 J/m² too high on average, most of all on nitrides, SiC and diamond, and their differences were worse than predicting none (1.04 against 0.54 J/m²). The dipole is unchecked. Where two metals' barriers were calculated to differ by 0.65 eV or more, the measured difference was typically a third of that, so a ranking of metals is the calculation's, and may not hold in real contacts. The 25 electron barriers that were calculated at 0.6 eV or less, with 1.5 eV or more for holes, were 0.5 eV too low on average. About a fifth of the library was added after this comparison: most of its magnets, ordered alloys and semimetals, every crystal of over 24 atoms, and those with Pr, Nd or a noble gas. Eleven electron barriers with those metals, seven of them Cr's, were then 0.77 eV off, or 0.43 without Cr on BN, which was 2.2 eV too low. Three more were stopped unfinished.", "properties": {"electron barrier": {"bar": "missed, with an error in a change of substrate of 0.63 eV, against a bar of 0.40 and 1.31 for predicting no change", "least_change_taken_as_resolved": "0.65 eV"}, "hole barrier": {"bar": "missed, with an error in a change of substrate of 0.80 eV, against a bar of 0.40 and 1.71 for predicting no change", "least_change_taken_as_resolved": "0.8 eV"}}, "failed": {"a barrier's change between two metals on one substrate": "an error of 0.44 eV, against a bar of 0.40 and 0.38 for predicting no change", "work of separation": "an error in a change of 1.04 J/m², against a bar of 0.45 and 0.54 for predicting no change"}}, "known_limit": "Against measurements of liquid metals on crystals with a gap, this method's works of separation did worse than predicting no change. They are those of ideal, clean faces, and can be many times the measured ones, above all on diamond, SiC and nitrides.", "warnings": ["The 4f electrons of Nd are held in the core, as for a trivalent atom, by pslibrary's PAW files with an added f projector that was set by agreement with VASP.", "Nothing tests how far the two crystals would react in time, or whether this interface could be grown. Other faces, endings or oxygen contents can give very different values."], "caution": "Some of these results are doubtful; see the notes after them.", "substrate": {"formula": "MgF2", "space_group": "P4_2/mnm", "lattice_lengths_A": [4.586, 4.586, 3.027], "face": "(110)", "cells_in_the_ending": 1, "outer_planes_before_relaxing": "F, Mg₂F₂ at 1.3 Å, F at 2.6 Å", "on_the_relaxed_bare_face": "each element's outermost atom lies at a depth of 0.0 Å for F and 1.1 Å for Mg", "hse06_gap_eV": 9.63, "r2scan_rvv10_gap_without_spin_orbit_coupling_eV": 8.14, "spin_orbit_coupling_included": false, "bare_ionisation_energy_eV": 11.38, "bare_electron_affinity_eV": 1.75}, "film": {"formula": "NdHg", "space_group": "Pm-3m", "lattice_lengths_A": [3.8, 3.8, 3.8], "face": "(110)", "cells_in_the_ending": 1, "outer_planes_before_relaxing": "NdHg, NdHg at 2.7 Å", "on_the_relaxed_bare_face": "each element's outermost atom lies at a depth of 0.0 Å for Nd and 0.2 Å for Hg", "note": "The lattice lengths are the unstrained crystal's, and the bare levels the strained film's.", "bare_work_function_eV": 3.4}, "fit": "3 cells of NdHg(110) on 3 of MgF₂(110), with [1-11] along [1-10], in 58.9 Å² and 138 atoms; the film is strained by −1.5% and −2.5% in the plane and +2.4% along its normal", "values": {"electron_barrier_eV": 2.04, "hole_barrier_eV": 7.59, "work_of_separation_J_per_m2": 0.82, "shortest_distance_across_A": 2.46, "interface_dipole_eV": -0.39}, "standard_errors": {}, "definitions": {"electron_barrier_eV": "The substrate's conduction edge less the Fermi level.", "hole_barrier_eV": "The Fermi level less the substrate's valence edge.", "work_of_separation_J_per_m2": "The energy to part the interface into two relaxed slabs, with the film still strained.", "shortest_distance_across_A": "The shortest distance between an atom of the substrate and one of the film.", "interface_dipole_eV": "How far joining raises the film's levels against the substrate's, from where a common vacuum level puts them."}, "search": ["the learned potential PET-MAD, with D3's dispersion, relaxed 32 placings, and has a work of separation of 0.90 J/m² for this one", "MgF₂ ends, before relaxing and in one cell of its face, in F, Mg₂F₂ at 1.3 Å, F at 2.6 Å", "NdHg ends, before relaxing and in one cell of its face, in NdHg, NdHg at 2.7 Å", "the potential has no spin, and was given La in place of Nd"], "other_endings": [], "bonding": "shortest distance across 2.46 Å (Nd–F, the film's atom first); contacts within 1.17 times their covalent radii and 0.7 Å of both atoms' shortest: Nd–F 6.8 per nm² at 2.46–2.64 Å, Nd–Mg 3.4 per nm² at 3.87 Å", "structure": {"cell_A": [[0.0, 6.486, 0.0], [-9.08, 0.0, 0.0], [0.0, 0.0, 46.08]], "symbols": "F Mg Mg F F F F Mg Mg F F F F Mg Mg F F F F Mg Mg F F F F Mg Mg F F F F Mg Mg F F F F Mg Mg F F F F Mg Mg F F F F Mg Mg F F F F Mg Mg F F F F Mg Mg F F F F Mg Mg F F F F Mg Mg F F F F Mg Mg F F F F Mg Mg F F F F Mg Mg F F F F Mg Mg F F F F Mg Mg F F F Nd Hg Nd Hg Nd Hg Nd Hg Nd Hg Nd Hg Nd Hg Nd Hg Nd Hg Nd Hg Nd Hg Nd Hg Nd Hg Nd Hg Nd Hg", "substrate_atoms": 108, "positions_from_the_learned_potential_A": [[-6.06, 0.01, 6.72], [-6.05, 3.24, 8.13], [-4.54, 0.0, 7.87], [-4.54, 2.02, 7.92], [-4.54, 4.47, 7.91], [-6.06, 6.48, 9.28], [-6.05, 3.25, 10.03], [-6.05, 0.0, 11.25], [-4.54, 3.24, 11.33], [-4.54, 5.2, 11.29], [-4.54, 1.29, 11.28], [-6.05, 3.24, 12.58], [-6.05, 0.0, 13.26], [-6.05, 3.24, 14.54], [-4.54, 0.0, 14.54], [-4.54, 1.96, 14.54], [-4.54, 4.52, 14.54], [-6.05, 0.0, 15.82], [-6.05, 3.24, 16.51], [-6.05, 0.0, 17.79], [-4.54, 3.24, 17.79], [-4.54, 5.21, 17.79], [-4.54, 1.28, 17.79], [-6.05, 3.24, 19.07], [-6.05, 0.0, 19.75], [-6.07, 3.25, 21.0], [-4.54, 0.0, 21.01], [-4.55, 1.96, 21.1], [-4.55, 4.53, 21.08], [-6.07, 6.45, 22.36], [-6.12, 3.27, 23.0], [-6.03, 0.01, 24.3], [-4.54, 3.21, 24.13], [-4.51, 5.2, 24.46], [-4.52, 1.26, 24.24], [-5.91, 3.26, 25.49], [-3.03, 0.01, 6.72], [-3.02, 3.24, 8.13], [-1.52, 0.0, 7.87], [-1.51, 2.02, 7.92], [-1.51, 4.47, 7.91], [-3.03, 6.48, 9.28], [-3.03, 3.25, 10.03], [-3.03, 0.0, 11.25], [-1.51, 3.24, 11.33], [-1.51, 5.2, 11.29], [-1.51, 1.29, 11.28], [-3.03, 3.24, 12.58], [-3.03, 0.0, 13.26], [-3.03, 3.24, 14.54], [-1.51, 0.0, 14.54], [-1.51, 1.96, 14.54], [-1.51, 4.52, 14.54], [-3.03, 0.0, 15.82], [-3.03, 3.24, 16.51], [-3.03, 0.0, 17.79], [-1.51, 3.24, 17.79], [-1.51, 5.21, 17.79], [-1.51, 1.28, 17.79], [-3.03, 3.24, 19.07], [-3.03, 0.0, 19.75], [-3.03, 3.24, 20.97], [-1.51, 6.49, 21.01], [-1.51, 1.96, 21.09], [-1.5, 4.52, 21.09], [-3.03, 6.48, 22.35], [-3.02, 3.25, 22.94], [-3.03, 0.01, 24.3], [-1.51, 3.29, 24.13], [-1.53, 5.24, 24.25], [-1.54, 1.3, 24.44], [-3.02, 3.25, 25.5], [-0.0, 0.01, 6.72], [-9.08, 3.24, 8.13], [-7.57, 0.0, 7.87], [-7.56, 2.02, 7.92], [-7.56, 4.47, 7.91], [-0.0, 6.48, 9.28], [-0.0, 3.25, 10.03], [-9.08, 0.0, 11.25], [-7.57, 3.24, 11.33], [-7.57, 5.2, 11.29], [-7.57, 1.29, 11.28], [0.0, 3.24, 12.58], [0.0, 0.0, 13.26], [0.0, 3.24, 14.54], [-7.57, 0.0, 14.54], [-7.57, 1.96, 14.54], [-7.57, 4.52, 14.54], [0.0, 0.0, 15.82], [0.0, 3.24, 16.51], [0.0, 0.0, 17.79], [-7.57, 3.24, 17.79], [-7.57, 5.21, 17.79], [-7.57, 1.28, 17.79], [0.0, 3.24, 19.07], [0.0, 0.0, 19.75], [-9.07, 3.24, 21.0], [-7.57, 0.0, 21.0], [-7.56, 1.95, 21.06], [-7.58, 4.53, 21.05], [-9.06, 0.03, 22.37], [-9.01, 3.23, 23.0], [-0.02, 0.01, 24.31], [-7.56, 3.25, 24.4], [-7.57, 5.25, 24.57], [-7.55, 1.26, 24.54], [-0.14, 3.23, 25.5], [-1.5, 2.13, 39.36], [-1.5, 5.37, 38.96], [-9.07, 4.29, 36.21], [-3.02, 3.21, 36.65], [-1.5, 2.13, 33.48], [-1.5, 5.38, 33.48], [-0.05, 4.43, 30.75], [-3.02, 3.21, 30.2], [-1.42, 2.3, 27.42], [-1.59, 5.63, 27.82], [-4.53, 4.29, 39.36], [-4.53, 1.05, 38.96], [-3.01, 6.45, 36.21], [-6.04, 5.37, 36.65], [-4.53, 4.3, 33.48], [-4.53, 1.05, 33.48], [-3.02, 6.46, 30.66], [-5.98, 5.22, 30.36], [-4.62, 4.16, 27.43], [-4.47, 0.84, 27.82], [-7.56, 6.45, 39.36], [-7.56, 3.21, 38.96], [-6.04, 2.13, 36.21], [-9.07, 1.05, 36.65], [-7.56, 6.46, 33.48], [-7.56, 3.22, 33.48], [-5.99, 1.99, 30.75], [-0.06, 1.2, 30.35], [-7.56, 6.44, 27.74], [-7.56, 3.2, 28.32]], "relaxed_positions_A": [[-6.06, 0.01, 6.72], [-6.05, 3.24, 8.13], [-4.54, 0.0, 7.87], [-4.54, 2.02, 7.92], [-4.54, 4.47, 7.91], [-6.06, 6.48, 9.28], [-6.05, 3.25, 10.03], [-6.05, 0.0, 11.25], [-4.54, 3.24, 11.33], [-4.54, 5.2, 11.29], [-4.54, 1.29, 11.28], [-6.05, 3.24, 12.58], [-6.05, 0.0, 13.26], [-6.05, 3.24, 14.54], [-4.54, 0.0, 14.54], [-4.54, 1.96, 14.54], [-4.54, 4.52, 14.54], [-6.05, 0.0, 15.82], [-6.05, 3.24, 16.51], [-6.05, 0.0, 17.79], [-4.54, 3.24, 17.79], [-4.54, 5.21, 17.79], [-4.54, 1.28, 17.79], [-6.05, 3.24, 19.07], [-6.05, 0.0, 19.75], [-6.07, 3.25, 21.04], [-4.55, -0.0, 21.06], [-4.55, 1.97, 21.05], [-4.55, 4.52, 21.04], [-6.07, 6.47, 22.37], [-6.12, 3.24, 23.01], [-6.02, -0.01, 24.38], [-4.54, 3.21, 24.16], [-4.5, 5.19, 24.29], [-4.52, 1.27, 24.2], [-5.88, 3.34, 25.53], [-3.03, 0.01, 6.72], [-3.02, 3.24, 8.13], [-1.52, 0.0, 7.87], [-1.51, 2.02, 7.92], [-1.51, 4.47, 7.91], [-3.03, 6.48, 9.28], [-3.03, 3.25, 10.03], [-3.03, 0.0, 11.25], [-1.51, 3.24, 11.33], [-1.51, 5.2, 11.29], [-1.51, 1.29, 11.28], [-3.03, 3.24, 12.58], [-3.03, 0.0, 13.26], [-3.03, 3.24, 14.54], [-1.51, 0.0, 14.54], [-1.51, 1.96, 14.54], [-1.51, 4.52, 14.54], [-3.03, 0.0, 15.82], [-3.03, 3.24, 16.51], [-3.03, 0.0, 17.79], [-1.51, 3.24, 17.79], [-1.51, 5.21, 17.79], [-1.51, 1.28, 17.79], [-3.03, 3.24, 19.07], [-3.03, 0.0, 19.75], [-3.03, 3.24, 21.0], [-1.51, 6.49, 21.06], [-1.51, 1.97, 21.04], [-1.5, 4.52, 21.05], [-3.03, 6.49, 22.33], [-3.03, 3.24, 22.94], [-3.03, -0.0, 24.33], [-1.52, 3.28, 24.16], [-1.53, 5.22, 24.2], [-1.56, 1.3, 24.29], [-3.03, 3.24, 25.56], [-0.0, 0.01, 6.72], [-9.08, 3.24, 8.13], [-7.57, 0.0, 7.87], [-7.56, 2.02, 7.92], [-7.56, 4.47, 7.91], [-0.0, 6.48, 9.28], [-0.0, 3.25, 10.03], [-9.08, 0.0, 11.25], [-7.57, 3.24, 11.33], [-7.57, 5.2, 11.29], [-7.57, 1.29, 11.28], [0.0, 3.24, 12.58], [0.0, 0.0, 13.26], [0.0, 3.24, 14.54], [-7.57, 0.0, 14.54], [-7.57, 1.96, 14.54], [-7.57, 4.52, 14.54], [0.0, 0.0, 15.82], [0.0, 3.24, 16.51], [0.0, 0.0, 17.79], [-7.57, 3.24, 17.79], [-7.57, 5.21, 17.79], [-7.57, 1.28, 17.79], [0.0, 3.24, 19.07], [0.0, 0.0, 19.75], [-9.06, 3.24, 21.04], [-7.57, -0.0, 21.05], [-7.56, 1.96, 21.01], [-7.57, 4.53, 21.01], [-9.06, 0.02, 22.37], [-9.01, 3.24, 23.01], [-0.03, 0.01, 24.38], [-7.57, 3.24, 24.46], [-7.58, 5.22, 24.45], [-7.55, 1.26, 24.44], [-0.17, 3.15, 25.53], [-1.52, 2.13, 39.02], [-1.51, 5.37, 38.62], [-9.08, 4.29, 35.86], [-3.03, 3.21, 36.3], [-1.52, 2.14, 33.13], [-1.52, 5.38, 33.13], [-0.06, 4.48, 30.45], [-3.02, 3.22, 30.3], [-1.45, 2.36, 27.48], [-1.56, 5.71, 27.62], [-4.54, 4.3, 39.02], [-4.54, 1.05, 38.62], [-3.03, 6.45, 35.86], [-6.06, 5.37, 36.3], [-4.54, 4.3, 33.13], [-4.54, 1.06, 33.13], [-3.03, 6.46, 30.39], [-5.93, 5.16, 30.31], [-4.6, 4.09, 27.49], [-4.5, 0.74, 27.62], [-7.57, 6.46, 39.02], [-7.57, 3.21, 38.62], [-6.05, 2.13, 35.86], [-9.08, 1.05, 36.3], [-7.57, 6.46, 33.13], [-7.57, 3.22, 33.13], [-5.99, 1.96, 30.46], [-0.12, 1.28, 30.31], [-7.57, 6.46, 27.93], [-7.56, 3.21, 28.17]], "largest_force_eV_per_A": 0.047}, "notes_on_the_results": {"warnings": ["In the joined cell, through much of the slab of NdHg, some distances between neighbours have changed by about 0.4 Å beyond any strain, so it may no longer have the structure that is named."]}, "run_times": ["structure search with the learned potential PET-MAD and D3 (138 atoms): 182 s on 16 vCPUs (AMD EPYC).", "r²SCAN+rVV10 potentials and edges of a bulk crystal in our DFT code (6 atoms): 3 s on 16 vCPUs (AMD EPYC).", "HSE06 band edges of a bulk crystal in our DFT code (6 atoms): 5 s on 16 vCPUs (Intel Xeon).", "r²SCAN+rVV10 relaxation of a slab in our DFT code, 3 runs (30 to 138 atoms): 85 to 1,036 s each on 16 vCPUs (Intel Xeon).", "r²SCAN+rVV10 single point of a slab in our DFT code, 3 runs (30 to 138 atoms): 52 to 638 s each on 16 vCPUs (AMD EPYC, Intel Xeon)."]}